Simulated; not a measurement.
{"material": "P4₂/mmc PtS(101) on Ia-3 Sc₂O₃(100)", "family": "junctions of semiconductors and insulators", "design": {"substrate": "Sc2O3", "film": "PtS", "fit": 1}, "method": "One abrupt interface between two stoichiometric slabs in vacuum, at 0 K, with the film strained to the substrate. Indices are on the axes of each space group's standard setting. Each crystal was relaxed beforehand in r²SCAN+rVV10 in VASP. The learned potential PET-MAD ranked its faces and endings, and with D3 chose the arrangement, and but for magnetic metals and some other magnets set the film's thinning and inner displacements and each slab's far face, which DFT holds as they are. r²SCAN+rVV10 in our DFT code (PAW, 480 eV, dipole correction) relaxed up to 6 Å on each side of the interface, and the same atoms of each slab alone, for up to three pairs of endings. The values are those of the pair with the highest work of separation less the cost of its two cuts, which is the potential's less what the bare slabs gain in DFT. Band edges are those of the unstrained bulk crystals in HSE06, plus any spin–orbit shift from r²SCAN in VASP, lined up by the atoms' potentials in each slab's middle, and followed to the interface along any field there.", "check_against_measurements": {"summary": "The valence offsets were compared with published measurements on 103 pairs, whatever face was measured, and the conduction offsets on 40, many of them derived from measured gaps. They were 0.91 and 0.93 eV off (root mean square). Half of the valence offsets were within 0.38 eV, but 19 missed by over 1 eV, and the worst by 3.9 eV. Sorted afterwards, those with a face that is said to be made neutral by a partly filled plane, or with a warning of a field, did no better than predicting no change, and those with a gap of over 6 eV were about 1.2 eV off. The work and the dipole are unchecked. About a fifth of the library was added after this comparison: most of its magnets, ordered alloys and semimetals, every crystal of over 24 atoms, and those with Pr, Nd or a noble gas.", "properties": {"valence offset": {"bar": "missed, with a mean error in a change of 0.92 eV, against a bar of 0.35 and 1.76 for predicting no change", "least_change_taken_as_resolved": "0.95 eV"}, "conduction offset": {"bar": "missed, with a mean error in a change of 0.70 eV, against a bar of 0.35 and 1.42 for predicting no change", "least_change_taken_as_resolved": "0.95 eV"}}}, "warnings": ["Only those faces of Sc₂O₃ that have small cells were tried, so it may have one of lower energy.", "Nothing tests how far the two crystals would react in time, or whether this interface could be grown. Other faces, endings or oxygen contents can give very different values."], "caution": "Some of these results are doubtful; see the notes after them.", "substrate": {"formula": "Sc2O3", "space_group": "Ia-3", "lattice_lengths_A": [9.841, 9.841, 9.841], "face": "(100)", "cells_in_the_ending": 1, "outer_planes_before_relaxing": "O₂, Sc₂ at 1.2 Å, Sc₂ at 1.5 Å, O₆ at 2.3 Å (the cut goes through a plane of O₈, and leaves it partly filled, with O₂)", "on_the_relaxed_bare_face": "each element's outermost atom lies at a depth of 0.0 Å for O and 1.1 Å for Sc", "hse06_gap_eV": 5.69, "r2scan_rvv10_gap_without_spin_orbit_coupling_eV": 4.42, "spin_orbit_coupling_included": false, "bare_ionisation_energy_eV": 7.9, "bare_electron_affinity_eV": 2.22}, "film": {"formula": "PtS", "space_group": "P4_2/mmc", "lattice_lengths_A": [3.476, 3.476, 6.121], "face": "(101)", "cells_in_the_ending": 1, "outer_planes_before_relaxing": "S, Pt₂ at 0.8 Å, S at 1.5 Å", "on_the_relaxed_bare_face": "each element's outermost atom lies at a depth of 0.0 Å for S and 0.8 Å for Pt", "note": "The lattice lengths are the unstrained crystal's, and the bare levels the strained film's.", "hse06_gap_eV": 1.57, "r2scan_rvv10_gap_without_spin_orbit_coupling_eV": 0.8, "spin_orbit_coupling_included": true, "bare_ionisation_energy_eV": 6.05, "bare_electron_affinity_eV": 4.49}, "fit": "4 cells of PtS(101) on 1 of Sc₂O₃(100), with [12-1] along [001], in 96.9 Å² and 288 atoms; the film is strained by +0.1% and −1.1% in the plane and +0.9% along its normal", "values": {"valence_offset_eV": 2.36, "conduction_offset_eV": -1.76, "work_of_separation_J_per_m2": 1.09, "shortest_distance_across_A": 1.95, "interface_dipole_eV": 0.51, "alignment": "straddling (type I), with the lower conduction edge in PtS and the higher valence edge in PtS"}, "standard_errors": {}, "definitions": {"valence_offset_eV": "The film's valence edge less the substrate's.", "conduction_offset_eV": "The film's conduction edge less the substrate's.", "work_of_separation_J_per_m2": "The energy to part the interface into two relaxed slabs, with the film still strained.", "shortest_distance_across_A": "The shortest distance between an atom of the substrate and one of the film.", "interface_dipole_eV": "How far joining raises the film's levels against the substrate's, from where a common vacuum level puts them."}, "search": ["the learned potential PET-MAD, with D3's dispersion, relaxed 48 placings of 2 pairs of endings, and has a work of separation of 1.30 J/m² for this one", "Sc₂O₃ ends, before relaxing and in one cell of its face, in O₂, Sc₂ at 1.2 Å, Sc₂ at 1.5 Å, O₆ at 2.3 Å (the cut goes through a plane of O₈, and leaves it partly filled, with O₂)", "PtS ends, before relaxing and in one cell of its face, in S, Pt₂ at 0.8 Å, S at 1.5 Å"], "other_endings": ["in the same DFT with Sc₂O₃ ending in O, Sc₂ at 1.2 Å, Sc₂ at 1.5 Å, O₇ at 2.3 Å (the cut goes through a plane of O₈, and leaves it partly filled, with O), which ranks 0.15 J/m² behind: valence offset +0.69 eV, conduction offset −3.43 eV, dipole +0.52 eV and work of separation 1.05 J/m², with a bare ionisation energy of 6.22 eV for Sc₂O₃ and Pt–O nearest across (its joined cell's furthest atom, of Sc, moved 0.35 Å)"], "bonding": "shortest distance across 1.95 Å (Pt–O, the film's atom first); contacts within 1.17 times their covalent radii and 0.7 Å of both atoms' shortest: Pt–O 2.1 per nm² at 1.95–1.96 Å, Pt–Sc 6.2 per nm² at 2.90–3.46 Å", "structure": {"cell_A": [[9.841, 0.0, 0.0], [0.0, 9.841, 0.0], [0.0, 0.0, 60.48]], "symbols": "O O Sc Sc Sc Sc O O O O O O O O O O Sc Sc Sc Sc Sc Sc Sc Sc O O O O O O O O O O O O Sc Sc Sc Sc Sc Sc Sc Sc O O O O O O O O O O O O Sc Sc Sc Sc Sc Sc Sc Sc O O O O O O O O O O O O Sc Sc Sc Sc Sc Sc Sc Sc O O O O O O O O O O O O Sc Sc Sc Sc Sc Sc Sc Sc O O O O O O O O O O O O Sc Sc Sc Sc Sc Sc Sc Sc O O O O O O O O O O O O Sc Sc Sc Sc Sc Sc Sc Sc O O O O O O O O O O Sc Sc Sc Sc O O S Pt Pt S S Pt Pt S S Pt Pt S S Pt Pt S S Pt Pt S S Pt Pt S S Pt Pt S S Pt Pt S S Pt Pt S S Pt Pt S S Pt Pt S S Pt Pt S S Pt Pt S S Pt Pt S S Pt Pt S S Pt Pt S S Pt Pt S S Pt Pt S S Pt Pt S S Pt Pt S S Pt Pt S S Pt Pt S S Pt Pt S S Pt Pt S S Pt Pt S S Pt Pt S S Pt Pt S S Pt Pt S S Pt Pt S S Pt Pt S S Pt Pt S S Pt Pt S", "substrate_atoms": 160, "positions_from_the_learned_potential_A": [[8.49, 6.12, 7.84], [6.27, 3.73, 7.84], [5.44, 2.52, 9.0], [9.33, 7.32, 9.0], [2.46, 0.0, 9.4], [7.38, 4.93, 8.95], [1.29, 8.14, 9.68], [8.74, 3.51, 9.99], [6.02, 6.34, 9.99], [3.63, 1.71, 9.68], [8.37, 8.75, 9.99], [6.4, 1.09, 9.98], [6.05, 3.67, 10.51], [1.22, 0.99, 10.49], [8.71, 6.17, 10.51], [3.7, 8.85, 10.49], [7.26, 7.45, 11.16], [7.51, 2.39, 11.16], [2.5, 2.33, 11.36], [2.43, 7.51, 11.36], [5.04, 0.36, 11.26], [9.57, 4.61, 11.38], [9.73, 9.48, 11.26], [5.19, 5.23, 11.38], [8.82, 1.15, 12.24], [3.82, 3.74, 12.18], [5.95, 8.69, 12.24], [1.11, 6.1, 12.18], [3.43, 1.07, 12.56], [1.5, 8.77, 12.56], [6.5, 6.04, 12.64], [8.26, 3.8, 12.64], [3.78, 6.43, 12.49], [6.12, 1.5, 12.69], [8.65, 8.34, 12.69], [1.14, 3.41, 12.49], [2.46, 4.92, 13.31], [7.38, 9.84, 13.4], [9.48, 2.45, 13.73], [0.32, 7.38, 13.72], [5.28, 7.4, 13.73], [4.6, 2.46, 13.72], [7.38, 4.92, 14.13], [2.46, 0.0, 14.1], [6.09, 3.4, 14.79], [3.75, 8.32, 14.79], [1.17, 1.52, 14.79], [8.67, 6.44, 14.79], [6.44, 8.78, 14.89], [8.32, 1.07, 14.89], [3.4, 3.85, 14.89], [1.52, 5.99, 14.89], [1.07, 8.67, 15.24], [5.99, 6.09, 15.24], [3.85, 1.17, 15.24], [8.78, 3.75, 15.24], [2.46, 2.46, 16.18], [2.46, 7.38, 16.18], [7.38, 7.38, 16.18], [7.38, 2.46, 16.18], [0.0, 5.27, 16.18], [4.92, 9.49, 16.18], [4.92, 4.57, 16.18], [0.0, 0.35, 16.18], [3.85, 6.09, 17.12], [8.78, 8.67, 17.12], [1.07, 3.75, 17.12], [5.99, 1.17, 17.12], [8.32, 5.99, 17.47], [6.44, 3.85, 17.47], [1.52, 1.07, 17.47], [3.4, 8.78, 17.47], [8.67, 1.52, 17.57], [1.17, 6.44, 17.57], [3.75, 3.4, 17.57], [6.09, 8.32, 17.57], [7.38, 0.0, 18.29], [2.46, 4.92, 18.29], [4.57, 7.38, 18.64], [5.27, 2.46, 18.64], [0.35, 2.46, 18.64], [9.49, 7.38, 18.64], [2.46, 0.0, 18.99], [7.38, 4.92, 18.99], [1.17, 8.32, 19.71], [8.67, 3.4, 19.71], [6.09, 6.44, 19.71], [3.75, 1.52, 19.71], [1.52, 3.85, 19.81], [3.4, 5.99, 19.81], [8.32, 8.78, 19.81], [6.44, 1.07, 19.81], [5.99, 3.75, 20.16], [1.07, 1.17, 20.16], [8.78, 6.09, 20.16], [3.85, 8.67, 20.16], [7.38, 7.38, 21.1], [7.38, 2.46, 21.1], [2.46, 2.46, 21.1], [2.46, 7.38, 21.1], [4.92, 0.35, 21.1], [0.0, 4.57, 21.1], [0.0, 9.49, 21.1], [4.92, 5.27, 21.1], [8.78, 1.17, 22.04], [3.85, 3.75, 22.04], [5.99, 8.67, 22.04], [1.07, 6.09, 22.04], [3.4, 1.07, 22.39], [1.52, 8.78, 22.39], [6.44, 5.99, 22.39], [8.32, 3.85, 22.39], [3.75, 6.44, 22.5], [6.09, 1.52, 22.5], [8.67, 8.32, 22.5], [1.17, 3.4, 22.5], [2.45, 4.93, 23.16], [7.39, 9.83, 23.19], [9.5, 2.48, 23.57], [0.36, 7.39, 23.58], [5.26, 7.37, 23.59], [4.57, 2.48, 23.53], [7.4, 4.91, 23.99], [2.45, 0.01, 23.86], [6.09, 3.38, 24.78], [3.75, 8.39, 24.54], [1.17, 1.49, 24.56], [8.7, 6.46, 24.85], [6.45, 8.73, 24.79], [8.32, 1.06, 24.7], [3.37, 3.84, 24.61], [1.55, 6.02, 24.64], [1.04, 8.68, 25.03], [6.08, 6.1, 25.12], [3.9, 1.21, 25.0], [8.73, 3.74, 25.1], [2.53, 2.4, 26.05], [2.42, 7.48, 26.1], [7.41, 7.49, 26.06], [7.4, 2.25, 26.0], [0.24, 5.22, 25.95], [4.87, 9.62, 25.94], [4.73, 4.61, 25.86], [0.07, 0.33, 26.0], [3.85, 6.19, 26.68], [8.64, 8.82, 26.86], [1.1, 3.65, 26.78], [6.27, 0.83, 26.95], [1.53, 0.99, 27.21], [3.69, 8.73, 27.23], [8.7, 1.65, 27.45], [1.22, 6.33, 27.27], [3.86, 3.44, 27.15], [6.54, 7.87, 28.21], [7.62, 9.83, 28.21], [2.56, 4.86, 27.95], [4.58, 7.41, 28.39], [0.57, 2.14, 28.44], [1.83, 3.47, 29.13], [4.11, 5.62, 29.0], [9.65, 0.03, 52.64], [7.51, 9.55, 51.82], [1.28, 8.38, 51.81], [7.78, 1.89, 51.12], [0.96, 8.7, 49.61], [8.64, 8.41, 48.86], [7.41, 2.25, 48.85], [8.95, 0.72, 48.07], [2.13, 7.52, 46.59], [9.82, 7.21, 45.81], [8.59, 1.06, 45.81], [0.29, 9.37, 45.03], [8.25, 1.4, 43.54], [6.1, 1.09, 42.76], [9.79, 9.7, 42.76], [1.49, 8.17, 41.98], [9.45, 0.2, 40.5], [7.3, 9.73, 39.71], [1.15, 8.5, 39.71], [7.61, 2.04, 38.93], [0.81, 8.84, 37.45], [8.5, 8.53, 36.66], [7.27, 2.38, 36.66], [8.81, 0.84, 35.88], [1.93, 7.66, 34.42], [9.66, 7.37, 33.54], [8.49, 1.22, 33.59], [0.17, 9.53, 32.81], [8.11, 1.63, 31.31], [5.9, 1.35, 30.64], [9.61, 0.13, 30.42], [1.26, 8.44, 29.65], [7.19, 7.41, 52.64], [5.05, 7.09, 51.82], [8.67, 5.92, 51.81], [5.32, 9.27, 51.12], [8.34, 6.24, 49.61], [6.18, 5.95, 48.86], [4.95, 9.63, 48.85], [6.49, 8.1, 48.07], [9.51, 5.06, 46.59], [7.36, 4.75, 45.81], [6.13, 8.44, 45.81], [7.67, 6.9, 45.03], [5.79, 8.78, 43.54], [3.64, 8.47, 42.76], [7.33, 7.24, 42.76], [8.87, 5.7, 41.98], [6.99, 7.58, 40.5], [4.84, 7.27, 39.71], [8.53, 6.04, 39.71], [5.15, 9.43, 38.93], [8.19, 6.38, 37.45], [6.04, 6.07, 36.66], [4.81, 9.76, 36.66], [6.35, 8.23, 35.88], [9.35, 5.25, 34.41], [7.22, 4.91, 33.58], [6.01, 8.56, 33.56], [7.51, 7.05, 32.64], [5.61, 8.98, 31.31], [3.37, 8.77, 30.68], [7.1, 7.41, 30.36], [8.68, 5.91, 29.59], [4.73, 4.95, 52.64], [2.59, 4.63, 51.82], [6.21, 3.46, 51.81], [2.86, 6.81, 51.12], [5.88, 3.78, 49.61], [3.72, 3.49, 48.86], [2.49, 7.17, 48.85], [4.03, 5.64, 48.07], [7.05, 2.6, 46.59], [4.9, 2.29, 45.81], [3.67, 5.98, 45.81], [5.21, 4.44, 45.03], [3.33, 6.32, 43.54], [1.18, 6.01, 42.76], [4.87, 4.78, 42.76], [6.41, 3.24, 41.98], [4.53, 5.12, 40.5], [2.38, 4.81, 39.71], [6.07, 3.58, 39.71], [2.69, 6.97, 38.93], [5.73, 3.92, 37.45], [3.58, 3.61, 36.66], [2.35, 7.3, 36.66], [3.89, 5.77, 35.88], [6.96, 2.77, 34.41], [4.77, 2.43, 33.72], [3.48, 6.14, 33.67], [5.04, 4.58, 32.93], [3.05, 6.59, 31.46], [0.89, 6.34, 30.65], [4.64, 4.97, 30.77], [6.18, 3.5, 29.8], [2.27, 2.49, 52.64], [0.13, 2.17, 51.82], [3.75, 1.0, 51.81], [0.4, 4.35, 51.12], [3.42, 1.32, 49.61], [1.26, 1.02, 48.86], [0.03, 4.71, 48.85], [1.57, 3.18, 48.07], [4.59, 0.14, 46.59], [2.44, 9.67, 45.81], [1.21, 3.52, 45.81], [2.75, 1.98, 45.03], [0.87, 3.86, 43.54], [8.56, 3.55, 42.76], [2.41, 2.32, 42.76], [3.95, 0.78, 41.98], [2.07, 2.66, 40.5], [9.76, 2.35, 39.71], [3.61, 1.12, 39.71], [0.23, 4.5, 38.93], [3.27, 1.46, 37.45], [1.12, 1.15, 36.66], [9.73, 4.84, 36.66], [1.43, 3.3, 35.88], [4.48, 0.23, 34.41], [2.3, 9.8, 33.67], [1.04, 3.71, 33.68], [2.61, 2.13, 33.0], [0.63, 4.18, 31.48], [8.33, 3.84, 30.64], [2.32, 2.66, 30.85], [3.72, 1.1, 29.86]], "relaxed_positions_A": [[8.49, 6.12, 7.84], [6.27, 3.73, 7.84], [5.44, 2.52, 9.0], [9.33, 7.32, 9.0], [2.46, 0.0, 9.4], [7.38, 4.93, 8.95], [1.29, 8.14, 9.68], [8.74, 3.51, 9.99], [6.02, 6.34, 9.99], [3.63, 1.71, 9.68], [8.37, 8.75, 9.99], [6.4, 1.09, 9.98], [6.05, 3.67, 10.51], [1.22, 0.99, 10.49], [8.71, 6.17, 10.51], [3.7, 8.85, 10.49], [7.26, 7.45, 11.16], [7.51, 2.39, 11.16], [2.5, 2.33, 11.36], [2.43, 7.51, 11.36], [5.04, 0.36, 11.26], [9.57, 4.61, 11.38], [9.73, 9.48, 11.26], [5.19, 5.23, 11.38], [8.82, 1.15, 12.24], [3.82, 3.74, 12.18], [5.95, 8.69, 12.24], [1.11, 6.1, 12.18], [3.43, 1.07, 12.56], [1.5, 8.77, 12.56], [6.5, 6.04, 12.64], [8.26, 3.8, 12.64], [3.78, 6.43, 12.49], [6.12, 1.5, 12.69], [8.65, 8.34, 12.69], [1.14, 3.41, 12.49], [2.46, 4.92, 13.31], [7.38, 9.84, 13.4], [9.48, 2.45, 13.73], [0.32, 7.38, 13.72], [5.28, 7.4, 13.73], [4.6, 2.46, 13.72], [7.38, 4.92, 14.13], [2.46, 0.0, 14.1], [6.09, 3.4, 14.79], [3.75, 8.32, 14.79], [1.17, 1.52, 14.79], [8.67, 6.44, 14.79], [6.44, 8.78, 14.89], [8.32, 1.07, 14.89], [3.4, 3.85, 14.89], [1.52, 5.99, 14.89], [1.07, 8.67, 15.24], [5.99, 6.09, 15.24], [3.85, 1.17, 15.24], [8.78, 3.75, 15.24], [2.46, 2.46, 16.18], [2.46, 7.38, 16.18], [7.38, 7.38, 16.18], [7.38, 2.46, 16.18], [0.0, 5.27, 16.18], [4.92, 9.49, 16.18], [4.92, 4.57, 16.18], [0.0, 0.35, 16.18], [3.85, 6.09, 17.12], [8.78, 8.67, 17.12], [1.07, 3.75, 17.12], [5.99, 1.17, 17.12], [8.32, 5.99, 17.47], [6.44, 3.85, 17.47], [1.52, 1.07, 17.47], [3.4, 8.78, 17.47], [8.67, 1.52, 17.57], [1.17, 6.44, 17.57], [3.75, 3.4, 17.57], [6.09, 8.32, 17.57], [7.38, 0.0, 18.29], [2.46, 4.92, 18.29], [4.57, 7.38, 18.64], [5.27, 2.46, 18.64], [0.35, 2.46, 18.64], [9.49, 7.38, 18.64], [2.46, 0.0, 18.99], [7.38, 4.92, 18.99], [1.17, 8.32, 19.71], [8.67, 3.4, 19.71], [6.09, 6.44, 19.71], [3.75, 1.52, 19.71], [1.52, 3.85, 19.81], [3.4, 5.99, 19.81], [8.32, 8.78, 19.81], [6.44, 1.07, 19.81], [5.99, 3.75, 20.16], [1.07, 1.17, 20.16], [8.78, 6.09, 20.16], [3.85, 8.67, 20.16], [7.38, 7.38, 21.1], [7.38, 2.46, 21.1], [2.46, 2.46, 21.1], [2.46, 7.38, 21.1], [4.92, 0.35, 21.1], [0.0, 4.57, 21.1], [0.0, 9.49, 21.1], [4.92, 5.27, 21.1], [8.78, 1.17, 22.04], [3.85, 3.75, 22.04], [5.99, 8.67, 22.04], [1.07, 6.09, 22.04], [3.4, 1.07, 22.39], [1.52, 8.78, 22.39], [6.44, 5.99, 22.39], [8.32, 3.85, 22.39], [3.75, 6.44, 22.5], [6.09, 1.52, 22.5], [8.67, 8.32, 22.5], [1.17, 3.4, 22.5], [2.45, 4.93, 23.15], [7.39, 9.84, 23.2], [9.5, 2.48, 23.58], [0.36, 7.4, 23.58], [5.26, 7.37, 23.58], [4.57, 2.47, 23.53], [7.4, 4.92, 24.0], [2.43, 0.02, 23.87], [6.09, 3.39, 24.76], [3.74, 8.38, 24.53], [1.16, 1.51, 24.58], [8.7, 6.48, 24.86], [6.45, 8.74, 24.78], [8.31, 1.08, 24.72], [3.35, 3.84, 24.61], [1.56, 6.03, 24.65], [1.03, 8.69, 25.05], [6.08, 6.11, 25.11], [3.87, 1.2, 25.01], [8.74, 3.75, 25.12], [2.53, 2.4, 26.07], [2.43, 7.48, 26.09], [7.4, 7.51, 26.06], [7.4, 2.28, 26.0], [0.24, 5.27, 25.96], [4.84, 9.6, 25.92], [4.73, 4.62, 25.84], [0.04, 0.34, 26.04], [3.85, 6.18, 26.69], [8.6, 8.86, 26.88], [1.08, 3.69, 26.82], [6.22, 0.86, 26.89], [1.46, 1.07, 27.26], [3.67, 8.72, 27.23], [8.63, 1.64, 27.51], [1.25, 6.34, 27.28], [3.87, 3.45, 27.13], [6.52, 7.89, 28.17], [7.45, 9.87, 28.17], [2.61, 4.87, 27.99], [4.59, 7.39, 28.37], [0.51, 2.39, 28.34], [1.98, 3.39, 29.13], [4.2, 5.58, 29.02], [9.71, -0.02, 52.72], [7.57, 9.5, 51.89], [1.35, 8.34, 51.88], [7.85, 1.84, 51.19], [1.02, 8.66, 49.68], [8.7, 8.36, 48.94], [7.48, 2.2, 48.92], [9.01, 0.67, 48.14], [2.2, 7.47, 46.67], [9.89, 7.16, 45.88], [8.66, 1.02, 45.88], [0.35, 9.32, 45.1], [8.32, 1.35, 43.62], [6.17, 1.04, 42.83], [9.86, 9.66, 42.83], [1.55, 8.12, 42.05], [9.52, 0.15, 40.57], [7.37, 9.68, 39.78], [1.22, 8.46, 39.79], [7.67, 2.0, 39.0], [0.88, 8.79, 37.52], [8.57, 8.48, 36.73], [7.34, 2.34, 36.74], [8.87, 0.8, 35.95], [2.03, 7.59, 34.47], [9.75, 7.3, 33.56], [8.54, 1.18, 33.66], [0.21, 9.49, 32.9], [8.2, 1.58, 31.38], [6.02, 1.29, 30.64], [9.78, 0.01, 30.65], [1.38, 8.35, 29.89], [7.25, 7.36, 52.72], [5.11, 7.04, 51.89], [8.73, 5.88, 51.88], [5.39, 9.22, 51.19], [8.4, 6.2, 49.68], [6.24, 5.9, 48.94], [5.02, 9.58, 48.92], [6.55, 8.05, 48.14], [9.58, 5.01, 46.67], [7.43, 4.7, 45.88], [6.2, 8.4, 45.88], [7.73, 6.86, 45.1], [5.86, 8.73, 43.62], [3.7, 8.42, 42.83], [7.4, 7.2, 42.83], [8.93, 5.66, 42.05], [7.06, 7.53, 40.57], [4.91, 7.22, 39.78], [8.6, 6.0, 39.79], [5.21, 9.38, 39.0], [8.26, 6.33, 37.52], [6.11, 6.02, 36.73], [4.88, 9.72, 36.74], [6.41, 8.18, 35.95], [9.44, 5.19, 34.46], [7.3, 4.86, 33.63], [6.09, 8.53, 33.63], [7.59, 7.01, 32.71], [5.72, 8.95, 31.37], [3.52, 8.7, 30.73], [7.19, 7.37, 30.45], [8.78, 5.86, 29.71], [4.79, 4.9, 52.72], [2.65, 4.58, 51.89], [6.27, 3.42, 51.88], [2.93, 6.76, 51.19], [5.94, 3.74, 49.68], [3.78, 3.44, 48.94], [2.56, 7.12, 48.92], [4.09, 5.59, 48.14], [7.12, 2.55, 46.67], [4.97, 2.24, 45.88], [3.74, 5.94, 45.88], [5.27, 4.4, 45.1], [3.4, 6.27, 43.62], [1.24, 5.96, 42.83], [4.94, 4.74, 42.83], [6.47, 3.2, 42.05], [4.6, 5.07, 40.57], [2.44, 4.76, 39.78], [6.14, 3.54, 39.79], [2.75, 6.92, 39.0], [5.8, 3.87, 37.52], [3.64, 3.56, 36.73], [2.42, 7.26, 36.74], [3.95, 5.72, 35.95], [7.02, 2.72, 34.48], [4.84, 2.38, 33.75], [3.6, 6.07, 33.73], [5.14, 4.52, 32.94], [3.2, 6.49, 31.51], [1.02, 6.24, 30.75], [4.76, 4.92, 30.78], [6.31, 3.46, 29.78], [2.33, 2.44, 52.72], [0.19, 2.12, 51.89], [3.81, 0.96, 51.88], [0.47, 4.3, 51.19], [3.48, 1.28, 49.68], [1.32, 0.98, 48.94], [0.1, 4.66, 48.92], [1.63, 3.13, 48.14], [4.66, 0.09, 46.67], [2.5, 9.62, 45.88], [1.28, 3.48, 45.88], [2.81, 1.94, 45.1], [0.94, 3.81, 43.62], [8.63, 3.5, 42.83], [2.48, 2.28, 42.83], [4.01, 0.74, 42.05], [2.14, 2.61, 40.57], [9.83, 2.3, 39.78], [3.68, 1.08, 39.79], [0.29, 4.46, 39.0], [3.34, 1.41, 37.52], [1.18, 1.1, 36.73], [9.8, 4.8, 36.74], [1.49, 3.26, 35.95], [4.55, 0.2, 34.47], [2.37, 9.75, 33.69], [1.13, 3.63, 33.74], [2.69, 2.07, 32.99], [0.76, 4.07, 31.52], [8.45, 3.76, 30.68], [2.42, 2.56, 30.85], [3.84, 1.01, 29.84]], "largest_force_eV_per_A": 0.063}, "notes_on_the_results": {"warnings": ["Sc₂O₃'s bare levels, and so the dipole, are those of its partly filled plane, and may be far from a real surface's. So may the line-up, where the crystals hardly bond."]}, "run_times": ["structure search with the learned potential PET-MAD and D3 (288 atoms): 739 s on 16 vCPUs (Intel Xeon).", "r²SCAN+rVV10 potentials and edges of a bulk crystal in our DFT code, 2 runs (4 to 40 atoms): 8 to 10 s each on 16 vCPUs (Intel Xeon).", "HSE06 band edges of a bulk crystal in our DFT code (40 atoms): 41 s on 60 vCPUs (AMD EPYC).", "HSE06 band edges of a bulk crystal in our DFT code (4 atoms): 8 s on 16 vCPUs (Intel Xeon).", "r²SCAN+rVV10 relaxation of a slab in our DFT code, 7 runs (128 to 288 atoms): 136 to 5,170 s each on 16 vCPUs (AMD EPYC, Intel Xeon).", "r²SCAN+rVV10 single point of a slab in our DFT code, 5 runs (128 to 288 atoms): 66 to 1,890 s each on 16 vCPUs (AMD EPYC, Intel Xeon)."]}